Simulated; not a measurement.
{"formula": "BaPd2Sb", "space_group": "Pmmn", "property": "Bader charges", "method": {"name": "r²SCAN+rVV10, with Bader's analysis of the density", "program": "our DFT code", "known_error": "In our tests on over 100 crystals, our DFT code's and VASP's mean charges of an element differed by 0.01 e in the median, and by about 0.3 e at most, in perchlorates, where our DFT code's match a calculation with all the electrons."}, "notes": ["A Bader charge is not an oxidation state: in a salt it's usually smaller, and in an alloy it also counts how the atoms share the space.", "Our own script averages the atoms' charges, and gives any maximum of the density on a bond between two like atoms of a non-metal or metalloid to those atoms.", "Electrons between the atoms, as in an electride, count as an atom's unless the density has a maximum there.", "The values leave out spin–orbit coupling."], "values": {"mean_charges_e": {"Ba": 1.3, "Pd": -0.55, "Sb": -0.2}, "mean_basin_volumes_Å3": {"Ba": 27.8, "Pd": 22.2, "Sb": 28.7}}, "structure": {"origin_choice": 2, "cell": {"a": 4.726, "b": 7.204, "c": 5.933}, "sites": [["Ba", "2a", 0.25, 0.25, 0.1337], ["Pd", "4e", 0.25, 0.057, 0.6092], ["Sb", "2b", 0.25, 0.75, 0.3501]], "relaxed_in": "r²SCAN+rVV10", "starting_structure": "a guess, made by putting other elements into another crystal's structure, and relaxing or resizing it with learned potentials"}, "ground_state": {"method": "r²SCAN+rVV10", "program": "our DFT code", "energy_above_hull_meV_per_atom": 11, "magnetic_order": "none"}, "run_times": {"this_property": ["Our DFT code, r²SCAN+rVV10 single point with Bader charges (8 atoms, 420 k-points): 35 s on 4 vCPUs (AMD EPYC)."]}}